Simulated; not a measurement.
{"formula": "Cs2TaSeBr5", "space_group": "I4mm", "property": "orbital make-up of the electronic states", "method": {"name": "r²SCAN+rVV10, with Löwdin's projections of the states", "program": "our DFT code", "known_error": "In our tests on 61 crystals, our DFT code and VASP agreed within 0.05 eV on a centre and 1 point on a share nine times in ten, but another choice of orbitals often changes a share by 10 to 60% of itself, and typically moves a centre by 0.1 eV, or by 0.3 for an early metal's d and 0.7 for a metal's p."}, "notes": ["Our DFT code projects the states on free atoms' orbitals, made orthogonal by Löwdin's method, and our own script averages over energy, so counts and shares are approximate.", "A shell's centre is the mean energy of the middle 80% of its filled states, over all its element's atoms, and its marks are the means around their 10% and 90% points. Its count includes its share of the bonds, so a formally empty shell has one too.", "Energies are from the valence-band top, and states are counted down to −17 eV. A shell may have gaps between its marks, so its centre is a mean and needn't be a level. Weight in a distant band can pull a mark far out, and the centre too.", "The shares of the highest filled and the lowest empty state are means over any states that are degenerate with them. Those within 0.3 eV can differ, since a flatter band nearby can outweigh that state.", "The rest of the states lies in shells that aren't named, such as most elements' outer s, or in no orbital, as between the atoms. Most metals' empty p shells aren't projected on, so their neighbours' counts and shares take in part of that weight.", "The empty d shell of Cs isn't projected on, so the other atoms' shares take in part of that weight.", "These states are calculated without spin–orbit coupling, which would split Br 4p, Cs 5p, Se 4p and Ta 5d.", "The remaining notes are on the crystal's structure and ground state.", "The gap of a halide in r²SCAN+rVV10 is typically 25 to 35% too narrow, by our tests."], "structure": {"cell": {"a": 7.479, "c": 10.85}, "sites": [["Cs", "4b", 0, 0.5, 0], ["Ta", "2a", 0, 0, 0.226], ["Se", "2a", 0, 0, 0.0114], ["Br", "2a", 0, 0, 0.4812], ["Br", "8c", 0.2412, 0.2412, 0.2513]], "relaxed_in": "r²SCAN+rVV10", "starting_structure": "a guess, made by putting other elements into another crystal's structure, and relaxing or resizing it with learned potentials"}, "values": {"filled_shells": {"Cs 5p": {"electrons_per_atom": 6.0, "centre_eV": -6.99, "lower_mark_eV": -7.1, "upper_mark_eV": -6.8}, "Ta 5d": {"electrons_per_atom": 3.5, "centre_eV": null, "lower_mark_eV": null, "upper_mark_eV": -1.0}, "Se 4p": {"electrons_per_atom": 4.5, "centre_eV": -1.1, "lower_mark_eV": -2.9, "upper_mark_eV": -0.2}, "Br 4p": {"electrons_per_atom": 5.4, "centre_eV": -1.96, "lower_mark_eV": -3.6, "upper_mark_eV": -0.5}}, "shares_within_0.3_eV_of_the_valence_band_top_percent": {"Br 4p": 53, "Se 4p": 40, "Ta 5d": 6, "the rest": 1}, "shares_within_0.3_eV_of_the_conduction_band_bottom_percent": {"Ta 5d": 75, "Br 4p": 20, "the rest": 5}, "shares_of_the_highest_filled_state_percent": {"Br 4p": 54, "Se 4p": 38, "Ta 5d": 8, "the rest": 1}, "shares_of_the_lowest_empty_state_percent": {"Ta 5d": 78, "Br 4p": 14, "the rest": 8}}, "ground_state": {"method": "r²SCAN+rVV10", "program": "our DFT code", "energy_above_hull_meV_per_atom": 0, "magnetic_order": "none"}, "notes_on_the_results": {"notes": ["Part of Ta 5d lies far down, among the s bands, which pull its lower mark down to −9.1 eV, and can pull its centre too, which comes out at −3.00 eV, so neither is given as a value.", "The highest energy at which Cs 5p holds most of the states is −6.84 eV, and the next band begins 2.20 eV above that."]}, "run_times": {"this_property": ["Our DFT code, r²SCAN+rVV10 single point with density of states (9 atoms, 5×5×5 k-mesh, 10×10×10 k-mesh for the density of states): 20 s on 16 vCPUs (AMD EPYC)."]}}